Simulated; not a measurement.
{"formula": "AuS", "space_group": "C2/c", "property": "plasma frequency and Fermi velocity", "method": {"name": "r²SCAN", "program": "The DFT code and BoltzTraP2 26.3.1", "known_error": "In our tests on 28 metals, its plasma frequencies missed the measured ones by 13% in the median and were mostly too high, most of all in the magnets Fe and FeSn, at 1.7 and 2.6 times the measured."}, "notes": ["BoltzTraP2 interpolated the bands from 2086 irreducible k-points. The sums over the Fermi surface are at 300 K, without spin–orbit coupling. The plasma frequency is Drude's, unscreened. All electrons are taken to have one mean free path λ, which isn't calculated. Correlations that make electrons heavier are left out."], "caution": "Some of these results are doubtful; see the notes after them.", "values": {"plasma_frequency_eV": 4.57, "rms_fermi_velocity_1e5_m_per_s": 7.75, "resistivity_times_mean_free_path_1e-16_ohm_m2": 19.2, "lowest_plasma_frequency_eV": 1.83, "highest_plasma_frequency_eV": 7.39, "resistivity_times_mean_free_path_along_best_axis_1e-16_ohm_m2": 7.62, "resistivity_times_mean_free_path_along_worst_axis_1e-16_ohm_m2": 92.1}, "structure": {"cell": {"a": 5.875, "b": 4.577, "c": 6.365, "beta": 108.44}, "sites": [["Au", "4c", 0.25, 0.25, 0], ["S", "4e", 0, 0.0897, 0.25]], "relaxed_in": "r²SCAN", "starting_structure": "a guess, made by putting other elements into a known structure and scaling its cell"}, "ground_state": {"method": "r²SCAN", "program": "dft", "energy_above_hull_meV_per_atom": 77, "magnetic_order": "none"}, "notes_on_the_results": {"notes": ["The plasma frequency is 7.39 eV at 2° from [10−1], 2.14 at 6° from [101] and 1.83 along b, with a root mean square of 4.57. On their own k-mesh, these sums have 0.27 states per eV and atom at the Fermi level.", "The resistivity times λ is 7.62 × 10⁻¹⁶ Ω m² along [10−1], 71.6 at 6° from [101] and 92.1 along b, with a harmonic mean of 19.2.", "Its free electrons move almost only along one direction. Such a metal often opens a gap by a Peierls distortion, which needs a larger cell or less symmetry than the relaxation allows.", "The remaining notes are on the crystal's structure and ground state.", "The crystal's relaxation moved far from the starting structure.", "The crystal lies 77 meV per atom above another structure of this formula, one built by analogy with a form of AuSe, in space group C2/m."]}, "run_times": {"this_property": ["r²SCAN single point with band energies, 3 runs (4 atoms, 605 k-points): from 12 s (bands at 280 k-points) to 15 s (bands at 320 k-points) on 4 vCPUs (AMD EPYC), summing to 42 s.", "r²SCAN single point with band energies, 2 runs (4 atoms, 605 k-points): 11 s (bands at 695 k-points) and 12 s (bands at 2,086 k-points) on 16 vCPUs (AMD EPYC).", "BoltzTraP2, band interpolation and Boltzmann transport, 3 runs (4 atoms, 2 bands): from 5 s (280 irreducible k-points) to 21 s (2,086 irreducible k-points) on 4 vCPUs (AMD EPYC), summing to 32 s.", "Together these used 11 vCPU-minutes."]}}